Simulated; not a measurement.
{"series": "The (112) films of NbAs (TaAs type) whose faces are the two unlike sides of one cut, with the upper ending in Nb, with O on the upper face", "what_changes": "the thickness", "about": "These values are gathered from the members' own records, and the series may have further members that aren't given here. A pair of members is compared in the methods that have both. The methods disagree on it if two put it in opposite orders, each by more than any stated margin, and it's otherwise too close to tell if one is within that margin. Signs are counted likewise. A percentage is null where the mean size is within the margin. Agreement between methods doesn't show that they're right.", "quantities": [{"quantity": "the ballistic conductance per area along [1-10], in 1/(fΩ m²)", "methods_and_checks": ["Plane-wave DFT in VASP, for perfect, free-standing cuts through the crystal, relaxed in r²SCAN, and scaled to each other method's lattice. The cover has one atom in each repeat of the bare film, or 3.2 per nm². It's perfectly ordered, so it changes the bands but scatters nothing. Its atoms lie 4.9 Å apart, in rows that are 6.4 Å apart and run at 0° to [1-10] and 90° to [11-1]. PBEsol+SOC has spin–orbit coupling. Sizes are nominal. The ballistic conductance counts the open channels at 300 K, and isn't a resistivity. It hasn't been checked against measurements."], "members": [{"member": "0.68 nm, of Nb6As6O", "note": "It has moments in r²SCAN, unlike the bulk in these runs. r²SCAN tends to overestimate a metal's moments, so they may be too large or spurious. The methods differ by over half on the largest moment, which is part of their spread. In r²SCAN the conductance changes by over half within 0.1 eV of the chemical potential, so a small error in the levels would move it much. In RPBE two starts ended in different states of the spins. Of the bare film. In r²SCAN it has a gap, so only thermal carriers conduct, and their number is very unsure, as these functionals usually underestimate gaps. The work function is then counted from within that gap. Of the bare film. In RPBE the conductance changes by over half within 0.1 eV of the chemical potential, so a small error in the levels would move it much.", "r²SCAN": 0.034, "PBEsol": 0.202, "RPBE": 0.186, "PBEsol+SOC": 0.196}, {"member": "1.13 nm, of Nb10As10O", "note": "It has moments in r²SCAN, unlike the bulk in these runs. r²SCAN tends to overestimate a metal's moments, so they may be too large or spurious. The methods differ by over half on the largest moment, which is part of their spread. In r²SCAN the conductance changes by over half within 0.1 eV of the chemical potential, so a small error in the levels would move it much.", "r²SCAN": 0.0262, "PBEsol": 0.12, "RPBE": 0.115, "PBEsol+SOC": 0.121}], "agreement": {"margin": 0.002, "all methods": {"on_each_member's_sign": {"agree": 2, "disagree": 0}, "on_each_pair's_order": {"agree": 1, "disagree": 0}}, "PBEsol against r²SCAN": {"on_each_member's_sign": {"agree": 2, "disagree": 0}, "on_each_pair's_order": {"agree": 1, "disagree": 0}, "mean_difference": 0.131, "mean_absolute_difference_as_percent_of_the_mean_size": 434.9, "mean_absolute_difference_in_changes_between_members_as_percent_of_their_mean_size": 951.3}, "RPBE against r²SCAN": {"on_each_member's_sign": {"agree": 2, "disagree": 0}, "on_each_pair's_order": {"agree": 1, "disagree": 0}, "mean_difference": 0.12, "mean_absolute_difference_as_percent_of_the_mean_size": 400.0, "mean_absolute_difference_in_changes_between_members_as_percent_of_their_mean_size": 810.3}, "PBEsol+SOC against r²SCAN": {"on_each_member's_sign": {"agree": 2, "disagree": 0}, "on_each_pair's_order": {"agree": 1, "disagree": 0}, "mean_difference": 0.128, "mean_absolute_difference_as_percent_of_the_mean_size": 426.6, "mean_absolute_difference_in_changes_between_members_as_percent_of_their_mean_size": 861.5}}}, {"quantity": "the ballistic conductance per area along [11-1], in 1/(fΩ m²)", "methods_and_checks": ["Plane-wave DFT in VASP, for perfect, free-standing cuts through the crystal, relaxed in r²SCAN, and scaled to each other method's lattice. The cover has one atom in each repeat of the bare film, or 3.2 per nm². It's perfectly ordered, so it changes the bands but scatters nothing. Its atoms lie 4.9 Å apart, in rows that are 6.4 Å apart and run at 0° to [1-10] and 90° to [11-1]. PBEsol+SOC has spin–orbit coupling. Sizes are nominal. The ballistic conductance counts the open channels at 300 K, and isn't a resistivity. It hasn't been checked against measurements."], "members": [{"member": "0.68 nm, of Nb6As6O", "note": "It has moments in r²SCAN, unlike the bulk in these runs. r²SCAN tends to overestimate a metal's moments, so they may be too large or spurious. The methods differ by over half on the largest moment, which is part of their spread. In r²SCAN the conductance changes by over half within 0.1 eV of the chemical potential, so a small error in the levels would move it much. In RPBE two starts ended in different states of the spins. Of the bare film. In r²SCAN it has a gap, so only thermal carriers conduct, and their number is very unsure, as these functionals usually underestimate gaps. The work function is then counted from within that gap. Of the bare film. In RPBE the conductance changes by over half within 0.1 eV of the chemical potential, so a small error in the levels would move it much.", "r²SCAN": 0.0373, "PBEsol": 0.271, "RPBE": 0.25, "PBEsol+SOC": 0.269}, {"member": "1.13 nm, of Nb10As10O", "note": "It has moments in r²SCAN, unlike the bulk in these runs. r²SCAN tends to overestimate a metal's moments, so they may be too large or spurious. The methods differ by over half on the largest moment, which is part of their spread. In r²SCAN the conductance changes by over half within 0.1 eV of the chemical potential, so a small error in the levels would move it much.", "r²SCAN": 0.0221, "PBEsol": 0.18, "RPBE": 0.174, "PBEsol+SOC": 0.178}], "agreement": {"margin": 0.0009, "all methods": {"on_each_member's_sign": {"agree": 2, "disagree": 0}, "on_each_pair's_order": {"agree": 1, "disagree": 0}}, "PBEsol against r²SCAN": {"on_each_member's_sign": {"agree": 2, "disagree": 0}, "on_each_pair's_order": {"agree": 1, "disagree": 0}, "mean_difference": 0.196, "mean_absolute_difference_as_percent_of_the_mean_size": 659.3, "mean_absolute_difference_in_changes_between_members_as_percent_of_their_mean_size": 498.7}, "RPBE against r²SCAN": {"on_each_member's_sign": {"agree": 2, "disagree": 0}, "on_each_pair's_order": {"agree": 1, "disagree": 0}, "mean_difference": 0.182, "mean_absolute_difference_as_percent_of_the_mean_size": 613.8, "mean_absolute_difference_in_changes_between_members_as_percent_of_their_mean_size": 400.0}, "PBEsol+SOC against r²SCAN": {"on_each_member's_sign": {"agree": 2, "disagree": 0}, "on_each_pair's_order": {"agree": 1, "disagree": 0}, "mean_difference": 0.194, "mean_absolute_difference_as_percent_of_the_mean_size": 652.5, "mean_absolute_difference_in_changes_between_members_as_percent_of_their_mean_size": 498.7}}}, {"quantity": "the adsorption energy over half a molecule, in eV", "methods_and_checks": ["Plane-wave DFT in VASP, for perfect, free-standing cuts through the crystal, relaxed in r²SCAN, and scaled to each other method's lattice. The cover has one atom in each repeat of the bare film, or 3.2 per nm². It's perfectly ordered, so it changes the bands but scatters nothing. Its atoms lie 4.9 Å apart, in rows that are 6.4 Å apart and run at 0° to [1-10] and 90° to [11-1]. PBEsol+SOC has spin–orbit coupling. Sizes are nominal. The ballistic conductance counts the open channels at 300 K, and isn't a resistivity. It hasn't been checked against measurements."], "members": [{"member": "0.68 nm, of Nb6As6O", "note": "It has moments in r²SCAN, unlike the bulk in these runs. r²SCAN tends to overestimate a metal's moments, so they may be too large or spurious. The methods differ by over half on the largest moment, which is part of their spread. In r²SCAN the conductance changes by over half within 0.1 eV of the chemical potential, so a small error in the levels would move it much. In RPBE two starts ended in different states of the spins. Of the bare film. In r²SCAN it has a gap, so only thermal carriers conduct, and their number is very unsure, as these functionals usually underestimate gaps. The work function is then counted from within that gap. Of the bare film. In RPBE the conductance changes by over half within 0.1 eV of the chemical potential, so a small error in the levels would move it much.", "r²SCAN": -4.26, "PBEsol": -4.41, "RPBE": -3.92}, {"member": "1.13 nm, of Nb10As10O", "note": "It has moments in r²SCAN, unlike the bulk in these runs. r²SCAN tends to overestimate a metal's moments, so they may be too large or spurious. The methods differ by over half on the largest moment, which is part of their spread. In r²SCAN the conductance changes by over half within 0.1 eV of the chemical potential, so a small error in the levels would move it much.", "r²SCAN": -4.27, "PBEsol": -4.36, "RPBE": -3.95}], "agreement": {"margin": 0.03, "all methods": {"on_each_member's_sign": {"agree": 2, "disagree": 0}, "on_each_pair's_order": {"agree": 0, "disagree": 0, "too_close_to_tell": 1}}, "PBEsol against r²SCAN": {"on_each_member's_sign": {"agree": 2, "disagree": 0}, "on_each_pair's_order": {"agree": 0, "disagree": 0, "too_close_to_tell": 1}, "mean_difference": -0.12, "mean_absolute_difference_as_percent_of_the_mean_size": 2.8, "mean_absolute_difference_in_changes_between_members_as_percent_of_their_mean_size": null}, "RPBE against r²SCAN": {"on_each_member's_sign": {"agree": 2, "disagree": 0}, "on_each_pair's_order": {"agree": 0, "disagree": 0, "too_close_to_tell": 1}, "mean_difference": 0.33, "mean_absolute_difference_as_percent_of_the_mean_size": 7.7, "mean_absolute_difference_in_changes_between_members_as_percent_of_their_mean_size": null}}}]}